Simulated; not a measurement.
{"subject": "Diffusion of Sn along the coincidence interface of Cu(111) with N-terminated WC-type TaN(0001)", "series": ["Solutes and the host's own atoms diffusing along the coincidence interface of Cu(111) with N-terminated WC-type TaN(0001), in which the moving element changes", "Diffusion of Sn along interfaces of Cu (fcc), in which the liner or cap changes"], "method": "Plane-wave PAW r²SCAN, at a cutoff of 510 eV, with no spin–orbit coupling, zero-point energy, tunnelling or entropy. The periodic cell has 147 sites and one defect, 8.8 Å from its images. Its size is fixed, as are the atoms at its second interface, 14.0 Å away through the Cu and 9.9 Å on the other side. The perfect crystal's cell has 108 sites, and meshes that are about as dense. A learned potential proposed the defect's forms and the hops between them, some of several atoms at once, from 4.5 Å into the Cu, where heights are negative, to 1.0 Å beyond the interface. The guest wasn't tried on the sites of the TaN or inside that, where it may lie lower. An optimiser of ours then relaxed on r²SCAN's forces the forms that might be lowest, and the forms and saddles of the lowest routes, aiming at 0.03 eV/Å, on 6 k-points and with a Gaussian smearing of 0.25 eV. Those runs had no spin. Hops in which atoms pass from site to site in a ring round the cell were left out. Each relaxed hop was traced from end to end, in steps that move no atom by more than about 1 Å, so a short one may have no points but its ends and its top. No frequencies were calculated. Each energy is a single point on 35 k-points, with a search for lower electronic states, extrapolated from a smearing of 0.15 eV. There the program solves a few k-points and interpolates to the rest, and the search's trials take a coarser mesh. The other methods are such single points on r²SCAN's deciding structures, on 35 k-points, scaled to their own volume of Cu: PBEsol (480 eV, lengths × 0.9964) and RPBE (480 eV, lengths × 1.0269). Lengths, charges and moments are r²SCAN's. A route is a chain of hops that carries Sn on without end, at least partly along the named direction, and its migration barrier is its highest point over that defect's lowest form. A guest and its vacancy or extra atom travel together, within about half the cell's width, so routes on which they part are left out. Each activation energy counts from the lowest state in its own cell, so where the interface binds the mover it can have a higher one than the crystal and still carry more. An activation energy adds the cost of forming that defect from the lowest state of Sn in the same cell, with the host's atoms taken from or given to the perfect crystal.", "known_errors": "In random cases without a gap, a second search, twice as hard and on another potential, changed the easiest direction's value by 0.03 eV on average (2% of the mean value), and by over 0.1 eV in 4 of 32, and the other direction's by 0.02 eV on average (1% of the mean value), and by over 0.1 eV in 3 of 32. In tests, mostly of metals' grain boundaries, a new search in a cell of about twice the area changed the easiest direction's value by 0.15 eV on average (8% of the mean value), and by over 0.1 eV in 7 of 12, and the other direction's by 0.13 eV on average (6% of the mean value), and by over 0.1 eV in 3 of 11. One ordered boundary or interface at 0 K isn't a real one, which is more disordered and has many routes.", "lab_check": "This sort missed its lab check, of activation energies along wires' interfaces. Differences between liners or caps were off by 0.39 eV, or 128% of their measured size. Real liners and caps are often amorphous, and ours are crystals.", "clean_interface": {"method": "r²SCAN", "surface_cells_of_wire_and_partner": [4, 3], "angle_between_their_shortest_lattice_vectors_deg": 30.0, "wire_strain_percent": 0, "partner_principal_strains_percent": [-0.6, -0.6], "wire_thickness_A": 14.0, "partner_thickness_A": 9.9, "wire_atoms_in_a_full_layer": 12, "wire_atoms_added_at_the_interface": 0, "wires_outer_layers": [{"atoms": 12, "spacing_from_the_partners_first_layer_A": 1.65}], "pairs_across_the_interface": {"Cu-N": {"shortest_A": 1.88, "within_2.44_A": {"pairs_per_nm2": 31.6, "mean_A": 2.1}}, "Cu-Ta": {"shortest_A": 2.92, "within_3.62_A": {"pairs_per_nm2": 40.6, "mean_A": 3.34}}}, "work_of_parting_one_layer_within_the_wire_J_m2": 3.32, "found_by": "learned potentials' searches over translations and the number of the wire's atoms, with the lowest forms relaxed in r²SCAN. The orientation and termination were chosen, and the interface was kept sharp."}, "in_the_perfect_crystal": [{"defect": "Sn on a site", "searched": {"PET-MAD": {"starts": 5, "forms": 1}, "r²SCAN": {"forms": 1}}, "forms": [{"form": "A", "Sn": {"neighbours_A": {"Cu": [2.61, 2.61, 2.61, 2.61, 2.62, 2.62, 2.62, 2.62, 2.62, 2.62, 2.62, 2.62]}, "next_atom_beyond_those_A": 3.59, "Voronoi_volume_A3": 12.7, "from_the_nearest_Cu_site_A": 0.0, "Bader_charge_e": 0.35}, "over_the_lowest_form_eV": {"r²SCAN": 0.0}}], "lowest_form_over_the_lowest_state_of_Sn_here_eV": {"r²SCAN": 0.0, "PBEsol": 0.0, "RPBE": 0.0}}, {"defect": "Sn in place of Cu, with one Cu vacancy", "searched": {"PET-MAD": {"starts": 20, "forms": 6, "paths": 10}, "r²SCAN": {"forms": 2, "paths": 2, "further_tops_looked_at": 1}}, "forms": [{"form": "A", "Sn": {"neighbours_A": {"Cu": [2.56, 2.56, 2.56, 2.56, 2.61, 2.61, 2.68, 2.68, 2.68, 2.68, 2.74]}, "next_atom_beyond_those_A": 3.41, "Voronoi_volume_A3": 14.0, "from_the_nearest_Cu_site_A": 0.2, "Bader_charge_e": 0.36}, "emptiest_Cu_site_before_it_was_emptied": {"neighbours_A": {"Cu": [2.53, 2.53, 2.53, 2.53, 2.53, 2.53, 2.53, 2.53, 2.53, 2.53, 2.53, 2.53]}, "next_atom_beyond_those_A": 3.58, "Voronoi_volume_A3": 11.4}, "nearest_atom_to_that_site_now_A": 2.33, "Sn_to_that_A": 2.33, "over_the_lowest_form_eV": {"r²SCAN": 0.0}}, {"form": "B", "Sn": {"neighbours_A": {"Cu": [2.61, 2.61, 2.61, 2.61, 2.61, 2.62, 2.62, 2.62, 2.63, 2.63, 2.63, 2.63]}, "next_atom_beyond_those_A": 3.57, "Voronoi_volume_A3": 12.7, "from_the_nearest_Cu_site_A": 0.02, "Bader_charge_e": 0.35}, "emptiest_Cu_site_before_it_was_emptied": {"neighbours_A": {"Cu": [2.53, 2.53, 2.53, 2.53, 2.53, 2.53, 2.53, 2.53, 2.53, 2.53, 2.53, 2.53]}, "next_atom_beyond_those_A": 3.58, "Voronoi_volume_A3": 11.4}, "nearest_atom_to_that_site_now_A": 2.43, "Sn_to_that_A": 4.36, "over_the_lowest_form_eV": {"r²SCAN": 0.33}}], "lowest_form_over_the_lowest_state_of_Sn_here_eV": {"r²SCAN": 0.82, "PBEsol": 0.91, "RPBE": 0.72}, "main_hops": [{"hop": 1, "between_forms": ["A", "A"], "atoms_that_move_A": [["Sn", 2.13]], "Sn_at_the_top": {"neighbours_A": {"Cu": [2.45, 2.45, 2.45, 2.45, 2.79, 2.79, 2.79, 2.79]}, "next_atom_beyond_those_A": 3.32, "Voronoi_volume_A3": 15.6, "Bader_charge_e": 0.43}, "top_over_its_two_ends_eV": {"r²SCAN": [0.51, 0.51]}, "top_over_the_lowest_form_eV": {"r²SCAN": 0.51}}, {"hop": 2, "between_forms": ["A", "B"], "atoms_that_move_A": [["Cu", 2.42]], "Cu_at_the_top": {"neighbours_A": {"Cu": [2.33, 2.34, 2.35, 2.35]}, "next_atom_beyond_those_A": 2.73, "Voronoi_volume_A3": 14.5, "Bader_charge_e": 0.07}, "top_over_its_two_ends_eV": {"r²SCAN": [0.86, 0.52]}, "top_over_the_lowest_form_eV": {"r²SCAN": 0.86}}], "lowest_route_in_any_direction": {"hops_in_a_repeat": 7, "repeat_A": 2.53, "highest_hop": 2, "migration_barrier_eV": {"r²SCAN": 0.86, "PBEsol": 0.86, "RPBE": 0.73}}}, {"defect": "Sn as an interstitial, or on a site beside an interstitial Cu atom", "not_calculated": "The learned potential put this defect's forms, and any routes that it found, over 1 eV above another's."}], "at_the_interface": [{"defect": "Sn on a site", "searched": {"PET-MAD": {"starts": 20, "forms": 4}, "r²SCAN": {"forms": 2}}, "forms": [{"form": "A", "Sn": {"height_A": -2.84, "neighbours_A": {"Cu": [2.59, 2.59, 2.59, 2.61, 2.61, 2.62, 2.62, 2.62, 2.62, 2.65, 2.65, 2.65]}, "next_atom_beyond_those_A": 3.46, "Voronoi_volume_A3": 12.7, "from_the_nearest_Cu_site_A": 0.01, "Bader_charge_e": 0.36}, "over_the_lowest_form_eV": {"r²SCAN": 0.0}}, {"form": "B", "Sn": {"height_A": -2.92, "neighbours_A": {"Cu": [2.52, 2.58, 2.58, 2.59, 2.6, 2.6, 2.62, 2.62, 2.63, 2.63, 2.65, 2.68]}, "next_atom_beyond_those_A": 3.54, "Voronoi_volume_A3": 12.5, "from_the_nearest_Cu_site_A": 0.02, "Bader_charge_e": 0.38}, "over_the_lowest_form_eV": {"r²SCAN": 0.04}}], "lowest_form_over_the_lowest_state_of_Sn_here_eV": {"r²SCAN": 0.0, "PBEsol": 0.0, "RPBE": 0.09}}, {"defect": "Sn in place of Cu, with one Cu vacancy", "searched": {"PET-MAD": {"starts": 96, "forms": 61, "paths": 133}, "r²SCAN": {"forms": 11, "paths": 11}}, "forms": [{"form": "A", "Sn": {"height_A": -2.7, "neighbours_A": {"Cu": [2.55, 2.56, 2.56, 2.57, 2.59, 2.62, 2.65, 2.67, 2.72, 2.72, 2.75]}, "next_atom_beyond_those_A": 3.27, "Voronoi_volume_A3": 13.9, "from_the_nearest_Cu_site_A": 0.18, "Bader_charge_e": 0.37}, "emptiest_Cu_site_before_it_was_emptied": {"height_A": -0.77, "neighbours_A": {"N": [2.13, 2.14]}, "next_atom_beyond_those_A": 2.48, "Voronoi_volume_A3": 10.9}, "nearest_atom_to_that_site_now_A": 2.17, "Sn_to_that_A": 2.35, "over_the_lowest_form_eV": {"r²SCAN": 0.0}}, {"form": "B", "Sn": {"height_A": -0.86, "neighbours_A": {"N": [2.11, 2.32], "Cu": [2.54, 2.56, 2.58, 2.62, 2.63, 2.68, 2.71, 2.76]}, "next_atom_beyond_those_A": 3.04, "Voronoi_volume_A3": 12.7, "from_the_nearest_Cu_site_A": 0.21, "Bader_charge_e": 1.05}, "emptiest_Cu_site_before_it_was_emptied": {"height_A": -0.77, "neighbours_A": {"N": [2.13, 2.14]}, "next_atom_beyond_those_A": 2.48, "Voronoi_volume_A3": 10.9}, "nearest_atom_to_that_site_now_A": 2.17, "Sn_to_that_A": 2.33, "over_the_lowest_form_eV": {"r²SCAN": 0.36}}, {"form": "C", "Sn": {"height_A": -0.84, "neighbours_A": {"N": [2.15, 2.26]}, "next_atom_beyond_those_A": 2.49, "Voronoi_volume_A3": 12.9, "from_the_nearest_Cu_site_A": 0.18, "Bader_charge_e": 1.06}, "emptiest_Cu_site_before_it_was_emptied": {"height_A": -0.77, "neighbours_A": {"N": [2.13, 2.14]}, "next_atom_beyond_those_A": 2.48, "Voronoi_volume_A3": 10.9}, "nearest_atom_to_that_site_now_A": 2.17, "Sn_to_that_A": 2.37, "over_the_lowest_form_eV": {"r²SCAN": 0.37}}], "lowest_form_over_the_lowest_state_of_Sn_here_eV": {"r²SCAN": 0.01, "PBEsol": 0.1, "RPBE": 0.0}, "main_hops": [{"hop": 1, "between_forms": ["B", "C"], "atoms_that_move_A": [["Sn", 2.17]], "Sn_at_the_top": {"height_A": -1.03, "neighbours_A": {"N": [2.02], "Cu": [2.39, 2.44, 2.53, 2.71, 2.72]}, "next_atom_beyond_those_A": 3.03, "Voronoi_volume_A3": 14.7, "Bader_charge_e": 0.93}, "top_over_its_two_ends_eV": {"r²SCAN": [0.44, 0.42]}, "top_over_the_lowest_form_eV": {"r²SCAN": 0.79}}, {"hop": 2, "between_forms": ["one that isn't listed", "C"], "atoms_that_move_A": [["Cu", 2.3]], "Cu_at_the_top": {"height_A": -0.97, "neighbours_A": {"N": [1.9], "Cu": [2.26, 2.32, 2.36, 2.59, 2.64]}, "next_atom_beyond_those_A": 2.98, "Voronoi_volume_A3": 13.4, "Bader_charge_e": 0.31}, "top_over_the_lowest_form_eV": {"r²SCAN": 0.91}}, {"hop": 3, "between_forms": ["one that isn't listed", "one that isn't listed"], "atoms_that_move_A": [["Cu", 2.34]], "Cu_at_the_top": {"height_A": -0.9, "neighbours_A": {"N": [1.91]}, "next_atom_beyond_those_A": 2.31, "Voronoi_volume_A3": 13.4, "Bader_charge_e": 0.32}, "top_over_the_lowest_form_eV": {"r²SCAN": 0.96}}, {"hop": 4, "between_forms": ["B", "C"], "atoms_that_move_A": [["Cu", 2.7]], "Cu_at_the_top": {"height_A": -0.84, "neighbours_A": {"N": [1.95, 2.57], "Cu": [2.25, 2.45, 2.58, 2.67], "Sn": [2.49]}, "next_atom_beyond_those_A": 2.94, "Voronoi_volume_A3": 13.5, "Bader_charge_e": 0.32}, "top_over_its_two_ends_eV": {"r²SCAN": [0.64, 0.63]}, "top_over_the_lowest_form_eV": {"r²SCAN": 1.0}}], "lowest_route_along_[-101]": {"hops_in_a_repeat": 16, "repeat_A": {"[-101]": 2.53, "[1-21]": 4.38}, "highest_hop": 4, "migration_barrier_eV": {"r²SCAN": 1.0, "PBEsol": 1.01, "RPBE": 0.79}}, "lowest_route_along_[1-21]": {"hops_in_a_repeat": 16, "repeat_A": {"[-101]": 2.53, "[1-21]": 4.38}, "highest_hop": 4, "migration_barrier_eV": {"r²SCAN": 1.0, "PBEsol": 1.01, "RPBE": 0.79}}}, {"defect": "Sn as an interstitial, or on a site beside an interstitial Cu atom", "not_calculated": "The learned potential put this defect's forms, and any routes that it found, over 1 eV above another's."}], "result": {"in the perfect crystal": {"carried_in_r²SCAN_by": "Sn in place of Cu, with one Cu vacancy", "activation_energy_eV": {"r²SCAN": 1.68, "PBEsol": 1.78, "RPBE": 1.46}}, "along [-101]": {"carried_in_r²SCAN_by": "Sn in place of Cu, with one Cu vacancy", "activation_energy_eV": {"r²SCAN": 1.01, "PBEsol": 1.12, "RPBE": 0.79}}, "along [1-21]": {"carried_in_r²SCAN_by": "Sn in place of Cu, with one Cu vacancy", "activation_energy_eV": {"r²SCAN": 1.01, "PBEsol": 1.12, "RPBE": 0.79}}, "segregation_energy_eV_negative_if_bound": {"r²SCAN": 0.07, "PBEsol": 0.05, "RPBE": -0.1}, "easiest_top_over_the_lowest_state_in_the_perfect_crystal_eV": {"r²SCAN": 1.08, "PBEsol": 1.16, "RPBE": 0.69}, "easiest_direction_less_the_perfect_crystal_eV": {"r²SCAN": -0.66, "PBEsol": -0.66, "RPBE": -0.67}, "agreement": "The methods agree on the sign. In r²SCAN, PBEsol and RPBE the activation energy is lower along the interface. They span 0.01 eV, or 1% of the largest.", "with_the_segregation_energy_counted": {"about": "That difference plus the segregation energy is the change in the activation energy of the flux of Sn, while it's dilute and in equilibrium with the perfect crystal. A strongly bound one soon fills its sites, and then gains less.", "easiest_direction_less_the_perfect_crystal_eV": {"r²SCAN": -0.6, "PBEsol": -0.61, "RPBE": -0.76}, "agreement": "The methods agree on the sign. In r²SCAN, PBEsol and RPBE that flux has a lower activation energy along the interface. They span 0.16 eV, or 21% of the largest."}, "log10_rates": {"about": "The common logarithm of (kT/h) exp(−E/kT), per second, with that activation energy as E. The prefactor is assumed, and entropies and correlation are left out, so it may be off by a few powers of ten.", "at_100_C": {"easiest direction": {"r²SCAN": -0.8, "PBEsol": -2.2, "RPBE": 2.2, "spread": 4.4}, "perfect crystal": {"r²SCAN": -9.8, "PBEsol": -11.2, "RPBE": -6.8, "spread": 4.4}}, "at_400_C": {"easiest direction": {"r²SCAN": 5.6, "PBEsol": 4.8, "RPBE": 7.2, "spread": 2.4}, "perfect crystal": {"r²SCAN": 0.6, "PBEsol": -0.2, "RPBE": 2.2, "spread": 2.4}}}}, "structures": {"of": "Sn in place of Cu, with one Cu vacancy, at the interface, relaxed in r²SCAN", "cell_A": [[7.5849, 4.3791, 0.0], [-7.5849, 4.3791, 0.0], [0.0, 0.0, 23.9352]], "interface_at_z_A": 11.97, "symbols": "Ta Ta Ta N N N Ta Ta Ta N N N Ta Ta Ta N N N Cu Cu Cu Cu Cu Cu Cu Cu Cu Cu Cu Cu N N N Ta Ta Ta N N N Ta Ta Ta N N N N N N Ta Ta Ta N N N Ta Ta Ta N N N N N N Ta Ta Ta N N N Ta Ta Ta N N N Cu Cu Cu Cu Cu Cu Cu Cu Cu Cu Cu Cu Cu Cu Cu Cu Cu Cu Cu Cu Cu Cu Cu Cu Cu Cu Cu Cu Cu Cu Cu Cu Cu Cu Cu Cu Cu Cu Cu Cu Cu Cu Cu Cu Cu Cu Cu Cu Cu Cu Cu Cu Cu Cu Cu Cu Cu Cu Cu Cu Cu Cu Cu Cu Cu Cu Cu Cu Cu Cu Sn", "lowest_form_A": [[-1.68, 2.92, 19.83], [3.37, 0.01, 19.83], [0.84, 1.46, 19.83], [1.68, 2.92, 20.98], [1.68, 0.0, 21.09], [-0.84, 1.46, 21.1], [-4.21, 7.3, 19.83], [0.84, 4.39, 19.83], [-1.69, 5.84, 19.83], [-0.84, 7.3, 20.98], [-0.84, 4.38, 21.09], [-3.37, 5.84, 21.1], [0.85, 7.3, 19.83], [5.9, 4.39, 19.83], [3.37, 5.84, 19.83], [4.21, 7.3, 20.98], [4.21, 4.38, 21.09], [1.68, 5.84, 21.1], [1.68, 2.92, 22.86], [2.97, 0.68, 22.65], [0.45, 0.78, 22.65], [-0.9, 2.92, 22.65], [-0.84, 7.3, 22.86], [0.45, 5.06, 22.65], [-2.08, 5.16, 22.65], [-3.43, 7.3, 22.65], [4.21, 7.3, 22.86], [5.5, 5.06, 22.65], [2.98, 5.16, 22.65], [1.63, 7.3, 22.65], [1.68, 2.92, 12.86], [1.71, -0.01, 12.76], [-0.87, 1.49, 12.8], [-1.69, 2.93, 14.04], [3.37, 0.01, 14.02], [0.83, 1.45, 13.98], [1.68, 2.92, 15.51], [1.68, 0.01, 15.5], [-0.84, 1.46, 15.51], [3.37, 2.92, 16.92], [3.37, 0.0, 16.93], [0.84, 1.46, 16.92], [1.68, 2.92, 18.34], [1.68, 0.0, 18.34], [-0.84, 1.46, 18.34], [-0.85, 7.31, 12.86], [-0.85, 4.39, 12.77], [-3.37, 5.84, 12.77], [-4.21, 7.31, 14.02], [0.84, 4.39, 14.02], [-1.69, 5.85, 14.02], [-0.84, 7.31, 15.51], [-0.84, 4.39, 15.51], [-3.37, 5.85, 15.51], [0.84, 7.3, 16.92], [0.84, 4.38, 16.92], [-1.69, 5.85, 16.93], [-0.84, 7.3, 18.34], [-0.84, 4.38, 18.34], [-3.37, 5.84, 18.35], [4.21, 7.3, 12.88], [4.2, 4.38, 12.76], [1.68, 5.84, 12.76], [0.84, 7.31, 14.0], [5.9, 4.39, 14.02], [3.36, 5.84, 14.02], [4.21, 7.3, 15.52], [4.21, 4.38, 15.51], [1.68, 5.84, 15.51], [5.9, 7.3, 16.93], [5.9, 4.38, 16.93], [3.37, 5.84, 16.93], [4.21, 7.3, 18.34], [4.21, 4.38, 18.34], [1.68, 5.84, 18.34], [2.96, 2.16, 0.84], [4.23, 0.01, 0.84], [1.69, -0.01, 0.77], [0.4, 2.19, 0.83], [-0.84, 1.45, 2.89], [-2.09, 3.64, 2.88], [0.43, 3.64, 2.87], [1.69, 1.44, 2.87], [0.43, 0.71, 4.93], [-0.83, 2.9, 4.94], [1.71, 2.9, 4.93], [2.96, 0.72, 4.94], [1.71, -0.03, 6.98], [0.46, 2.17, 6.97], [2.99, 2.18, 7.0], [4.22, -0.02, 7.02], [0.44, 3.68, 9.06], [1.8, 1.41, 9.03], [-2.11, 3.69, 9.08], [1.62, 2.83, 10.99], [2.89, 0.66, 11.22], [-0.91, 2.91, 11.33], [0.43, 6.54, 0.83], [1.7, 4.39, 0.84], [-0.84, 4.37, 0.77], [-2.13, 6.57, 0.84], [-3.36, 5.83, 2.9], [-4.62, 8.02, 2.88], [-2.1, 8.02, 2.87], [-0.84, 5.82, 2.87], [-2.1, 5.09, 4.94], [-3.35, 7.29, 4.94], [-0.83, 7.27, 4.93], [0.44, 5.08, 4.93], [-0.83, 4.35, 6.99], [-2.1, 6.53, 7.02], [0.44, 6.52, 6.99], [1.71, 4.36, 7.01], [-2.16, 7.95, 9.08], [-0.82, 5.8, 9.07], [-3.36, 5.8, 9.15], [-4.64, 8.02, 9.08], [-0.84, 7.29, 10.99], [0.45, 5.06, 11.2], [-2.1, 5.15, 11.21], [-3.48, 7.26, 11.21], [5.48, 6.54, 0.83], [6.76, 4.39, 0.83], [4.22, 4.37, 0.77], [2.93, 6.57, 0.84], [1.69, 5.83, 2.9], [0.44, 8.02, 2.87], [2.95, 8.02, 2.88], [4.22, 5.82, 2.88], [2.96, 5.09, 4.94], [1.7, 7.28, 4.94], [4.22, 7.28, 4.94], [5.49, 5.09, 4.94], [4.23, 4.36, 7.0], [2.96, 6.54, 7.02], [5.48, 6.55, 7.0], [6.75, 4.33, 6.97], [2.94, 7.99, 9.07], [4.19, 5.79, 9.08], [1.7, 5.82, 9.15], [0.49, 7.93, 9.03], [4.19, 7.29, 11.01], [5.5, 5.02, 11.32], [2.95, 5.14, 11.21], [1.6, 7.33, 11.22], [-0.76, 1.39, 9.27]], "top_of_the_easiest_route_A": [[-1.68, 2.92, 19.83], [3.37, 0.01, 19.83], [0.84, 1.46, 19.83], [1.68, 2.92, 20.98], [1.68, 0.0, 21.09], [-0.84, 1.46, 21.1], [-4.21, 7.3, 19.83], [0.84, 4.39, 19.83], [-1.69, 5.84, 19.83], [-0.84, 7.3, 20.98], [-0.84, 4.38, 21.09], [-3.37, 5.84, 21.1], [0.85, 7.3, 19.83], [5.9, 4.39, 19.83], [3.37, 5.84, 19.83], [4.21, 7.3, 20.98], [4.21, 4.38, 21.09], [1.68, 5.84, 21.1], [1.68, 2.92, 22.86], [2.97, 0.68, 22.65], [0.45, 0.78, 22.65], [-0.9, 2.92, 22.65], [-0.84, 7.3, 22.86], [0.45, 5.06, 22.65], [-2.08, 5.16, 22.65], [-3.43, 7.3, 22.65], [4.21, 7.3, 22.86], [5.5, 5.06, 22.65], [2.98, 5.16, 22.65], [1.63, 7.3, 22.65], [1.72, 2.93, 12.85], [1.7, 0.04, 12.79], [-0.84, 1.48, 12.78], [-1.68, 2.94, 14.01], [3.38, 0.01, 14.08], [0.83, 1.48, 14.03], [1.68, 2.93, 15.51], [1.68, 0.01, 15.52], [-0.84, 1.47, 15.51], [3.37, 2.93, 16.92], [3.37, 0.01, 16.94], [0.84, 1.47, 16.93], [1.69, 2.93, 18.34], [1.68, 0.01, 18.35], [-0.84, 1.47, 18.34], [-0.86, 7.32, 12.84], [-0.81, 4.37, 12.78], [-3.4, 5.86, 12.8], [-4.2, 7.33, 14.02], [0.85, 4.39, 14.02], [-1.68, 5.84, 14.0], [-0.84, 7.31, 15.5], [-0.84, 4.39, 15.51], [-3.37, 5.85, 15.52], [0.84, 7.31, 16.92], [0.84, 4.39, 16.93], [-1.68, 5.85, 16.92], [-0.84, 7.3, 18.34], [-0.84, 4.39, 18.34], [-3.37, 5.85, 18.35], [4.22, 7.34, 12.86], [4.22, 4.42, 12.78], [1.68, 5.85, 12.78], [0.84, 7.32, 14.02], [5.9, 4.39, 14.02], [3.37, 5.86, 14.02], [4.22, 7.31, 15.52], [4.21, 4.4, 15.51], [1.68, 5.86, 15.51], [5.9, 7.31, 16.93], [5.9, 4.39, 16.92], [3.37, 5.85, 16.93], [4.21, 7.3, 18.34], [4.21, 4.38, 18.34], [1.68, 5.85, 18.34], [2.95, 2.15, 0.83], [4.22, -0.0, 0.83], [1.68, -0.02, 0.76], [0.39, 2.18, 0.83], [-0.85, 1.42, 2.9], [-2.11, 3.61, 2.87], [0.41, 3.62, 2.87], [1.67, 1.41, 2.86], [0.41, 0.68, 4.93], [-0.86, 2.87, 4.94], [1.67, 2.86, 4.91], [2.94, 0.67, 4.9], [1.69, -0.07, 6.95], [0.38, 2.12, 6.98], [2.93, 2.11, 6.94], [4.2, -0.1, 6.94], [0.34, 3.57, 9.07], [1.63, 1.42, 8.97], [-0.89, 1.38, 9.15], [-2.12, 3.58, 9.05], [1.64, 2.9, 10.97], [0.38, 0.85, 11.2], [-0.98, 2.94, 11.22], [0.42, 6.53, 0.83], [1.7, 4.38, 0.84], [-0.85, 4.36, 0.77], [-2.13, 6.56, 0.83], [-3.38, 5.8, 2.88], [-4.64, 7.98, 2.86], [-2.11, 7.99, 2.87], [-0.85, 5.8, 2.88], [-2.11, 5.05, 4.93], [-3.37, 7.24, 4.92], [-0.84, 7.25, 4.94], [0.41, 5.05, 4.94], [-0.86, 4.32, 7.01], [-2.09, 6.5, 6.97], [0.43, 6.48, 7.02], [1.66, 4.28, 7.0], [-2.11, 7.9, 9.1], [-0.86, 5.76, 9.13], [-3.36, 5.75, 8.9], [-4.62, 7.93, 9.03], [-0.53, 7.38, 10.98], [0.33, 4.99, 11.22], [-2.53, 6.37, 11.12], [5.48, 6.53, 0.83], [6.75, 4.38, 0.84], [4.21, 4.36, 0.77], [2.92, 6.55, 0.83], [1.68, 5.8, 2.9], [0.42, 7.99, 2.87], [2.94, 7.99, 2.86], [4.2, 5.78, 2.87], [2.94, 5.03, 4.93], [1.68, 7.24, 4.93], [4.2, 7.23, 4.92], [5.47, 5.05, 4.94], [4.22, 4.28, 6.99], [2.93, 6.45, 6.97], [5.46, 6.49, 7.01], [6.74, 4.32, 7.02], [2.95, 7.84, 8.97], [4.22, 5.68, 9.05], [1.66, 5.67, 9.11], [0.48, 7.98, 9.0], [4.22, 7.09, 10.98], [5.49, 4.89, 11.22], [3.06, 4.87, 11.19], [1.76, 6.99, 11.12], [2.99, 0.6, 11.09]]}, "run_times": ["search for forms and paths on the learned potential PET-MAD, 13 runs (107 to 147 atoms): 3 to 6,841 s each on 8 vCPUs (AMD EPYC, Intel Xeon).", "search for forms and paths on the learned potential PET-MAD, 2 runs (146 to 148 atoms): 1,091 to 5,833 s each on 16 vCPUs (AMD EPYC, Intel Xeon).", "r²SCAN relaxations of forms, paths and saddles in the DFT code, 19 runs (107 to 147 atoms): 200 to 2,725 s each on 8 vCPUs (AMD EPYC, AMD EPYC 9755, Intel Xeon, Intel Xeon 6975P-C).", "r²SCAN single point, with a search for lower electronic states, in the DFT code, 7 runs (107 to 147 atoms): 656 to 1,730 s each on 16 vCPUs (AMD EPYC, Intel Xeon, Intel Xeon 6975P-C).", "PBEsol stresses of the perfect crystal, for its lattice, in the DFT code (1 atoms): 4 s on 16 vCPUs (AMD EPYC).", "PBEsol single point, with a search for lower electronic states, in the DFT code, 9 runs (107 to 147 atoms): 24 to 34 s each on one H100.", "RPBE stresses of the perfect crystal, for its lattice, in the DFT code (1 atoms): 5 s on 16 vCPUs (AMD EPYC).", "RPBE single point, with a search for lower electronic states, in the DFT code, 9 runs (107 to 147 atoms): 24 to 36 s each on one H100.", "r²SCAN relaxations of forms, paths and saddles in the DFT code, in which at least one calculation stopped for want of memory, 10 runs: 530 to 1,721 s each on 8 vCPUs (AMD EPYC, AMD EPYC 9755, Intel Xeon, Intel Xeon 6975P-C).", "r²SCAN relaxations of forms, paths and saddles in the DFT code, 10 runs (146 atoms): 476 to 1,455 s each on 16 vCPUs (AMD EPYC, AMD EPYC 9755, Intel Xeon, Intel Xeon 6975P-C, Intel Xeon Platinum 8375C, Intel Xeon Platinum 8488C).", "r²SCAN single point, with a search for lower electronic states, in the DFT code, 9 runs (108 to 146 atoms): 38 to 92 s each on one H100.", "PBEsol single point, with a search for lower electronic states, in the DFT code (147 atoms): 477 s on 16 vCPUs (AMD EPYC).", "RPBE single point, with a search for lower electronic states, in the DFT code (147 atoms): 590 s on 16 vCPUs (AMD EPYC)."]}